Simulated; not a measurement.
{"subject": "Segregation of O to the Σ3 (111)[1-10] symmetric tilt boundary of Mo (bcc)", "series": ["Guests at the Σ3 (111)[1-10] symmetric tilt boundary of Mo (bcc), in which the guest changes", "O at the grain boundaries of Mo (bcc), in which the boundary changes", "O at the Σ3 (111)[1-10] symmetric tilt boundary of bcc metals, in which the host changes"], "method": "Plane-wave PAW r²SCAN, at a cutoff of 540 eV, with no spin–orbit coupling, zero-point energy or entropy. The periodic cell has 120 sites and one guest for every 0.69 nm² of the boundary, 8.9 Å from its images. Its size is fixed, and its second boundary, whose atoms are held, is 13.9 Å away. The learned potential PET-MAD proposed forms at the boundary from 157 starts. r²SCAN relaxed 18 of those forms, mostly the likeliest to be lowest. The perfect crystal, in a cell of 128 sites, was searched likewise. The starts had the guest both on sites and in holes, and an atom that it replaces goes to the perfect crystal. The boundary has more symmetry than the whole cell, so some of the forms that were relaxed may be near copies. Only the lowest of any that match is listed. A guest beside a vacancy wasn't tried, and a large one may lie lower there. Relaxations ran to 0.015 eV/Å, looser than the program's default, on 6 k-points with a Gaussian smearing of 0.25 eV. Each energy is a single point on 30 k-points, at a smearing of 0.15 eV, with a search for lower electronic states, extrapolated to no smearing. In those the program solves a few k-points and interpolates to the rest, which isn't its default, and the search's trials take a coarser mesh. The other cells' meshes are about as dense. The other methods are such single points on r²SCAN's lowest structures, scaled to their own volume of Mo: PBEsol (510 eV, lengths × 0.9932) and RPBE (510 eV, lengths × 1.008). Neighbours are an element's atoms up to 1.25 times as far as its nearest. A segregation energy is a form's energy less that of the guest's lowest form in the perfect crystal, so a negative one means that the boundary binds it. Whether the guest would dissolve or precipitate isn't tested.", "known_errors": "In our tests on 14 cases in metals, twice the area moved the lowest segregation energy by 0.04 eV on average (6% of the mean size, and at most 0.20 eV), and the change in the work of separation by 0.05 eV on average (5% of the mean size, and at most 0.39 eV). Harder searches on other potentials found a form over 0.05 eV lower, in the bulk or at the boundary, in none of 40 random cases, and on the faces in 1 of 40.", "lab_check": "This sort missed its lab check, of segregation energies in metals. Differences between guests' enthalpies in one metal were off by 0.43 eV, or 139% of their measured size. The median of three of our higher-energy boundaries stood for a polycrystal. Ours is the lowest site's energy at 0 K, while a measurement is made hot, and averages over many sites.", "clean_boundary": {"method": "r²SCAN", "crystal": "bcc", "sigma": 3, "disorientation_deg": 60.0, "energy_J_m2": 2.026, "excess_volume_A": 0.26, "work_of_separation_J_m2": 4.41, "roomiest_hole_radius_A": 2.1, "roomiest_hole_radius_in_the_bulk_A": 1.76, "repeat_in_coincidence_cells": 1, "found_by": "A search of 2,861 trials on interatomic potentials, ranked by the learned PET-MAD, varied the grains' slide, the boundary's number of atoms and its repeat, at the crystal's composition. r²SCAN relaxed the lowest candidates, and this is the lowest of those that ended soundly, or the simplest that ties with it. Another form lies within 3% of its energy."}, "in_the_perfect_crystal": [{"form": "interstitial", "r²SCAN": {"nearest_site_of_the_clean_cell_A": 1.74, "guest_to_neighbours_A": {"Mo": [1.95, 1.96, 1.96, 1.96]}, "guest_Voronoi_volume_A3": 10.2, "largest_move_of_the_host_A": 0.21, "guest_Bader_charge_e": -1.24}}, {"form": "in place of Mo", "r²SCAN": {"site_without_the_guest": {"neighbours": "14 Mo at a mean 2.91 Å", "Voronoi_volume_A3": 15.6}, "guest_off_that_site_A": 1.3, "guest_to_neighbours_A": {"Mo": [2.03, 2.18, 2.18, 2.19, 2.19]}, "guest_Voronoi_volume_A3": 13.4, "largest_move_of_the_host_A": 0.18, "guest_Bader_charge_e": -1.2, "above_the_lowest_eV": 0.33}}], "at_the_boundary": [{"form": "interstitial, on the plane", "r²SCAN": {"nearest_site_of_the_clean_cell_A": 2.01, "guest_to_neighbours_A": {"Mo": [2.12, 2.12, 2.17, 2.17, 2.25, 2.26]}, "guest_Voronoi_volume_A3": 11.0, "largest_move_of_the_host_A": 0.13, "guest_Bader_charge_e": -1.25, "segregation_energy_eV": -2.67}}, {"form": "interstitial, 2.7 Å from the plane", "r²SCAN": {"nearest_site_of_the_clean_cell_A": 1.18, "guest_to_neighbours_A": {"Mo": [2.1, 2.18, 2.2, 2.21, 2.22, 2.23]}, "guest_Voronoi_volume_A3": 11.1, "largest_move_of_the_host_A": 1.16, "guest_Bader_charge_e": -1.25, "segregation_energy_eV": -2.25}}, {"form": "off its site, on the plane, with one Mo site (the tightest) left empty 1.8 Å away", "r²SCAN": {"site_without_the_guest": {"neighbours": "10 Mo at a mean 2.77 Å", "Voronoi_volume_A3": 15.4}, "guest_off_that_site_A": 1.78, "guest_to_neighbours_A": {"Mo": [2.04, 2.11, 2.15, 2.17, 2.2]}, "guest_Voronoi_volume_A3": 12.7, "largest_move_of_the_host_A": 0.36, "guest_Bader_charge_e": -1.24, "segregation_energy_eV": -2.02}}, {"form": "interstitial, 1.2 Å from the plane", "r²SCAN": {"nearest_site_of_the_clean_cell_A": 1.66, "guest_to_neighbours_A": {"Mo": [1.98, 1.99, 2.07, 2.16, 2.18]}, "guest_Voronoi_volume_A3": 11.2, "largest_move_of_the_host_A": 0.33, "guest_Bader_charge_e": -1.23, "segregation_energy_eV": -1.9}}, {"form": "interstitial, 1.2 Å from the plane", "r²SCAN": {"nearest_site_of_the_clean_cell_A": 1.62, "guest_to_neighbours_A": {"Mo": [1.97, 1.98, 2.07, 2.15, 2.19]}, "guest_Voronoi_volume_A3": 11.2, "largest_move_of_the_host_A": 0.36, "guest_Bader_charge_e": -1.24, "segregation_energy_eV": -1.79}}, {"form": "in place of Mo, 1.3 Å from the plane", "r²SCAN": {"site_without_the_guest": {"neighbours": "10 Mo at a mean 2.76 Å", "Voronoi_volume_A3": 15.4}, "guest_off_that_site_A": 0.99, "guest_to_neighbours_A": {"Mo": [2.06, 2.16, 2.17, 2.2, 2.26]}, "guest_Voronoi_volume_A3": 12.0, "largest_move_of_the_host_A": 0.54, "guest_Bader_charge_e": -1.24, "segregation_energy_eV": -1.77}}, {"form": "interstitial, 1.2 Å from the plane", "r²SCAN": {"nearest_site_of_the_clean_cell_A": 1.56, "guest_to_neighbours_A": {"Mo": [1.96, 1.98, 2.06, 2.16, 2.18]}, "guest_Voronoi_volume_A3": 11.2, "largest_move_of_the_host_A": 0.41, "guest_Bader_charge_e": -1.24, "segregation_energy_eV": -1.65}}, {"form": "interstitial, 1.5 Å from the plane", "r²SCAN": {"nearest_site_of_the_clean_cell_A": 1.43, "guest_to_neighbours_A": {"Mo": [1.95, 1.99, 2.03, 2.23, 2.28]}, "guest_Voronoi_volume_A3": 10.5, "largest_move_of_the_host_A": 0.53, "guest_Bader_charge_e": -1.27, "segregation_energy_eV": -1.08}}], "lowest_form": {"segregation_energy_eV": {"r²SCAN": -2.67, "PBEsol": -2.56, "RPBE": -2.37}, "agreement": "The methods agree on the sign. In r²SCAN, PBEsol and RPBE the boundary binds the guest. They span 0.30 eV, or 11% of the largest."}, "cohesion": {"method": "The cell is parted at the weakest cut that was found for the clean boundary (others may be as weak) by 13 Å of vacuum, with a dipole correction, and relaxed. The change in the work of separation is the guest's energy on the faces less that in its lowest form at the boundary (Rice and Wang's measure), so a positive one strengthens it and a negative one embrittles it. This is ideal brittle parting, with no plasticity, and it matters only as far as the guest gathers there. r²SCAN relaxed 5 of the potential's forms on the faces.", "lab_check": "This sort passed its lab check, of the sign of a guest's effect on cohesion in metals. Most of those measurements are loose, and the size of the change is unchecked.", "with_the_guest_in_its_lowest_form_on_or_just_under_either_face": {"form": "added, 0.5 Å beyond the outermost plane of a face", "r²SCAN": {"guest_to_neighbours_A": {"Mo": [2.03, 2.16, 2.19, 2.19]}, "largest_move_of_the_host_A": 0.18, "guest_Bader_charge_e": -1.18, "change_in_work_function_eV": -0.05, "segregation_energy_eV": -3.52}, "change_in_work_of_separation_eV_per_guest": {"r²SCAN": -0.85, "PBEsol": -0.95, "RPBE": -1.09}, "at_this_coverage": {"r²SCAN": {"J_m2": -0.2, "percent_of_the_clean_work": -4.5}}, "agreement": "The methods agree on the sign. In r²SCAN, PBEsol and RPBE it lowers the work of separation of the boundary. They span 0.24 eV, or 22% of the largest."}, "with_the_guest_left_where_that_cut_finds_it": "the same form"}, "structure": {"about": "The lowest form at the boundary, relaxed in r²SCAN, in Å, from the guest outwards. The boundary is normal to z.", "cell": [[8.912, 0.0, 0.0], [4.456, 7.718, 0.0], [0.0, 0.0, 27.811]], "atoms": "O 0.00 0.00 0.00; Mo -1.51 -0.78 -1.27; Mo -1.44 -0.93 1.26; Mo 0.90 0.42 1.93; Mo 0.83 0.57 -1.93; Mo -1.36 1.79 0.01; Mo 0.88 -2.08 -0.01; Mo 0.90 3.01 1.23; Mo 3.07 -0.73 -1.23; Mo 3.13 -0.88 1.22; Mo 0.82 3.15 -1.22; Mo 3.07 1.77 0.00; Mo -1.35 1.68 2.88; Mo 0.79 -2.01 -2.88; Mo -1.44 1.85 -2.87; Mo 0.87 -2.18 2.86; Mo -1.43 -3.30 -1.95; Mo -3.58 0.40 1.95; Mo -1.43 -0.71 -3.81; Mo -1.34 -0.90 3.81; Mo -3.65 0.56 -1.94; Mo -1.35 -3.45 1.94; Mo -3.63 -2.10 0.00; Mo 3.10 1.67 2.87; Mo 3.02 1.85 -2.87; Mo 0.88 0.38 4.70; Mo 0.79 0.58 -4.70; Mo 0.88 2.95 3.81; Mo 3.02 -0.71 -3.81; Mo 3.10 -0.89 3.80; Mo 0.80 3.13 -3.80; Mo -3.67 -2.01 -2.89; Mo -3.59 -2.19 2.89; Mo -1.44 -3.28 -4.69; Mo -3.58 0.38 4.69; Mo -3.66 0.58 -4.69; Mo -1.35 1.66 5.60; Mo -1.35 -3.48 4.69; Mo 0.79 -1.99 -5.60; Mo -1.44 1.87 -5.60; Mo 0.88 -2.20 5.60; Mo 5.35 2.97 1.22; Mo 5.27 3.15 -1.22; Mo 3.11 1.67 5.60; Mo 3.02 1.87 -5.60; Mo -1.44 -0.70 -6.52; Mo -1.35 -0.92 6.52; Mo -3.67 -1.99 -5.60; Mo -3.58 -2.20 5.60; Mo -5.88 -3.30 -1.95; Mo -5.81 -3.46 1.94; Mo 5.33 2.96 3.80; Mo 0.88 2.95 6.51; Mo 5.25 3.14 -3.80; Mo 3.02 -0.70 -6.51; Mo 3.11 -0.92 6.51; Mo 0.79 3.16 -6.51; Mo 0.88 0.37 7.42; Mo 0.78 0.59 -7.42; Mo -5.90 -3.29 -4.69; Mo -1.44 -3.27 -7.42; Mo -5.81 -3.48 4.69; Mo -3.57 0.37 7.42; Mo -3.67 0.59 -7.42; Mo -1.35 -3.49 7.42; Mo -1.34 1.64 8.34; Mo 0.78 -1.98 -8.34; Mo -1.45 1.88 -8.34; Mo 0.88 -2.21 8.34; Mo 5.33 2.94 6.51; Mo 5.24 3.16 -6.51; Mo 3.11 1.64 8.34; Mo 3.01 1.88 -8.34; Mo -3.67 -1.98 -8.34; Mo -3.57 -2.21 8.34; Mo -1.45 -0.69 -9.24; Mo -1.34 -0.93 9.24; Mo 0.89 2.93 9.24; Mo 3.01 -0.69 -9.24; Mo 3.11 -0.93 9.24; Mo 0.78 3.17 -9.24; Mo -5.90 -3.27 -7.42; Mo -5.80 -3.49 7.42; Mo 0.88 0.36 10.13; Mo 0.78 0.60 -10.13; Mo -1.45 -3.26 -10.13; Mo -3.57 0.36 10.12; Mo -3.67 0.59 -10.13; Mo -1.34 -3.50 10.12; Mo 5.34 2.93 9.24; Mo 5.24 3.17 -9.24; Mo -1.34 1.63 11.06; Mo 0.78 -1.97 -11.06; Mo -1.45 1.89 -11.06; Mo 0.89 -2.23 11.06; Mo 3.12 1.63 11.06; Mo 3.01 1.89 -11.06; Mo -3.68 -1.97 -11.06; Mo -3.57 -2.23 11.06; Mo -1.45 -0.68 -11.99; Mo -1.34 -0.93 11.99; Mo -5.90 -3.26 -10.13; Mo -5.80 -3.50 10.13; Mo 0.88 2.93 11.99; Mo 3.01 -0.68 -11.99; Mo 3.11 -0.93 11.99; Mo 0.78 3.17 -11.99; Mo 0.89 0.35 12.69; Mo 0.78 0.61 -12.69; Mo -1.45 -3.25 -12.69; Mo -3.57 0.35 12.69; Mo -3.68 0.61 -12.69; Mo -1.34 -3.51 12.69; Mo 5.34 2.93 11.99; Mo 5.24 3.17 -11.99; Mo -1.39 1.77 -13.90; Mo 0.83 -2.09 -13.90; Mo 3.06 1.77 -13.90; Mo -5.91 -3.25 -12.69; Mo -5.80 -3.51 12.69; Mo -3.62 -2.09 -13.90"}, "run_times": ["relaxations with the learned potential PET-MAD, which propose the guest's sites, 3 runs (120 to 128 atoms): 91 to 349 s each on 16 vCPUs (AMD EPYC, Intel Xeon).", "r²SCAN relaxation, 33 runs (120 to 129 atoms): 162 to 619 s each on 8 vCPUs (AMD EPYC).", "r²SCAN single point, with a search for lower electronic states, in the DFT code, 4 runs (121 to 129 atoms): 36 to 75 s each on one H200.", "PBEsol stresses of the perfect crystal, for its lattice, in the DFT code (1 atoms): 5 s on 16 vCPUs (AMD EPYC).", "PBEsol single point, with a search for lower electronic states, in the DFT code (129 atoms): 242 s on 16 vCPUs (AMD EPYC).", "PBEsol single point, with a search for lower electronic states, in the DFT code, 5 runs (120 to 128 atoms): 26 to 42 s each on one H200.", "RPBE stresses of the perfect crystal, for its lattice, in the DFT code (1 atoms): 4 s on 16 vCPUs (AMD EPYC).", "RPBE single point, with a search for lower electronic states, in the DFT code (129 atoms): 234 s on 16 vCPUs (AMD EPYC).", "RPBE single point, with a search for lower electronic states, in the DFT code, 5 runs (120 to 128 atoms): 29 to 36 s each on one H200.", "r²SCAN single point, with a search for lower electronic states, in the DFT code, 20 runs (120 to 121 atoms): 587 to 1,572 s each on 16 vCPUs (AMD EPYC).", "r²SCAN relaxation, 6 runs (120 to 121 atoms): 291 to 515 s each on 16 vCPUs (AMD EPYC).", "r²SCAN relaxation, 2 runs (120 atoms): 15 to 30 s each on one H200."]}